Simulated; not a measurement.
{"material": "Fm-3m NiSi₂(110) on Pnma Ca₃AsN(100)", "family": "metals on semiconductors and insulators", "design": {"substrate": "Ca3AsN", "film": "NiSi2", "fit": 1}, "method": "One abrupt interface between two stoichiometric slabs in vacuum, at 0 K, with the film strained to the substrate. Indices are on the axes of each space group's standard setting. Each crystal was relaxed beforehand in r²SCAN+rVV10 in VASP. The learned potential PET-MAD ranked its faces and endings, and with D3 chose the arrangement, and but for magnetic metals and some other magnets set the film's thinning and inner displacements and each slab's far face, which DFT holds as they are. r²SCAN+rVV10 in our DFT code (PAW, 480 eV, dipole correction) relaxed up to 6 Å on each side of the interface, and the same atoms of each slab alone, for up to three pairs of endings. The values are those of the pair with the highest work of separation less the cost of its two cuts, which is the potential's less what the bare slabs gain in DFT. Band edges are those of the unstrained bulk crystals in HSE06, plus any spin–orbit shift from r²SCAN in VASP, lined up by the atoms' potentials in each slab's middle, and followed to the interface along any field there.", "check_against_measurements": {"summary": "The barriers were compared with published measurements on 249 pairs, whatever face was measured and with a pair's two barriers related by its measured gap, and were 0.45 eV off for electrons and 0.53 for holes (root mean square), with the largest misses on wide gaps. Their differences between two substrates under one metal beat predicting none, though for electrons only narrowly without the gaps of over 5 eV, but those between two metals on one substrate didn't: they were 0.44 eV off against 0.38, though 70% of those measured at 0.2 eV or more had the right sign. The works were compared with those of 62 pairs, mostly from liquid drops on ceramics or glass and then raised by 28% (the median by which the solid metals' calculated surface energies exceed their liquids' measured surface tensions), and were 0.76 J/m² too high on average, most of all on nitrides, SiC and diamond, and their differences were worse than predicting none (1.04 against 0.54 J/m²). The dipole is unchecked. Where two metals' barriers were calculated to differ by 0.65 eV or more, the measured difference was typically a third of that, so a ranking of metals is the calculation's, and may not hold in real contacts. The 25 electron barriers that were calculated at 0.6 eV or less, with 1.5 eV or more for holes, were 0.5 eV too low on average. About a fifth of the library was added after this comparison: most of its magnets, ordered alloys and semimetals, every crystal of over 24 atoms, and those with Pr, Nd or a noble gas. Eleven electron barriers with those metals, seven of them Cr's, were then 0.77 eV off, or 0.43 without Cr on BN, which was 2.2 eV too low. Three more were stopped unfinished.", "properties": {"electron barrier": {"bar": "missed, with an error in a change of substrate of 0.63 eV, against a bar of 0.40 and 1.31 for predicting no change", "least_change_taken_as_resolved": "0.65 eV"}, "hole barrier": {"bar": "missed, with an error in a change of substrate of 0.80 eV, against a bar of 0.40 and 1.71 for predicting no change", "least_change_taken_as_resolved": "0.8 eV"}}, "failed": {"a barrier's change between two metals on one substrate": "an error of 0.44 eV, against a bar of 0.40 and 0.38 for predicting no change", "work of separation": "an error in a change of 1.04 J/m², against a bar of 0.45 and 0.54 for predicting no change"}}, "known_limit": "Against measurements of liquid metals on crystals with a gap, this method's works of separation did worse than predicting no change. They are those of ideal, clean faces, and can be many times the measured ones, above all on diamond, SiC and nitrides.", "warnings": ["Nothing tests how far the two crystals would react in time, or whether this interface could be grown. Other faces, endings or oxygen contents can give very different values."], "caution": "Some of these results are doubtful; see the notes after them.", "substrate": {"formula": "Ca3AsN", "space_group": "Pnma", "lattice_lengths_A": [6.69, 9.496, 6.699], "face": "(100)", "cells_in_the_ending": 1, "outer_planes_before_relaxing": "Ca₂, Ca₂As₂N₂ at 1.5 Å, Ca₂ at 2.9 Å", "on_the_relaxed_bare_face": "each element's outermost atom lies at a depth of 0.0 Å for Ca, 1.1 Å for N and 1.3 Å for As", "hse06_gap_eV": 1.63, "r2scan_rvv10_gap_without_spin_orbit_coupling_eV": 1.2, "spin_orbit_coupling_included": true, "bare_ionisation_energy_eV": 2.23, "bare_electron_affinity_eV": 0.6}, "film": {"formula": "NiSi2", "space_group": "Fm-3m", "lattice_lengths_A": [5.375, 5.375, 5.375], "face": "(110)", "cells_in_the_ending": 1, "outer_planes_before_relaxing": "NiSi₂, NiSi₂ at 1.9 Å", "on_the_relaxed_bare_face": "each element's outermost atom lies at a depth of 0.0 Å for Si and 0.1 Å for Ni", "note": "The lattice lengths are the unstrained crystal's, and the bare levels the strained film's.", "bare_work_function_eV": 4.81}, "fit": "3 cells of NiSi₂(110) on 1 of Ca₃AsN(100), with [1-1-2] along [001], in 63.6 Å² and 133 atoms; the film is strained by +2.0% and +1.8% in the plane and −1.1% along its normal", "values": {"electron_barrier_eV": 1.66, "hole_barrier_eV": -0.03, "work_of_separation_J_per_m2": 0.98, "shortest_distance_across_A": 2.7, "interface_dipole_eV": 2.55}, "standard_errors": {"electron_barrier_eV": 0.2, "hole_barrier_eV": 0.2, "interface_dipole_eV": 0.2}, "definitions": {"electron_barrier_eV": "The substrate's conduction edge less the Fermi level.", "hole_barrier_eV": "The Fermi level less the substrate's valence edge.", "work_of_separation_J_per_m2": "The energy to part the interface into two relaxed slabs, with the film still strained.", "shortest_distance_across_A": "The shortest distance between an atom of the substrate and one of the film.", "interface_dipole_eV": "How far joining raises the film's levels against the substrate's, from where a common vacuum level puts them.", "standard_errors": "Rough allowances for tied endings, a field in a slab, charge in r²SCAN's bands or a semimetal's gap on the k-mesh. They aren't statistical, and leave out the method's own error."}, "search": ["the learned potential PET-MAD, with D3's dispersion, relaxed 30 placings of 2 pairs of endings, and has a work of separation of 1.17 J/m² for this one", "Ca₃AsN ends, before relaxing and in one cell of its face, in Ca₂, Ca₂As₂N₂ at 1.5 Å, Ca₂ at 2.9 Å", "NiSi₂ ends, before relaxing and in one cell of its face, in NiSi₂, NiSi₂ at 1.9 Å"], "other_endings": ["in the same DFT with Ca₃AsN ending in Ca, Ca at 0.4 Å, Ca₂As₂N₂ at 1.9 Å (the cut goes through a plane of Ca₂, and leaves it partly filled, with Ca), which ranks 0.06 J/m² behind: electron barrier 1.61 eV, hole barrier 0.02 eV, dipole +2.59 eV and work of separation 0.99 J/m², with a bare ionisation energy of 2.24 eV for Ca₃AsN and Si–Ca nearest across (its joined cell's furthest atom, of Ca, moved 1.07 Å; less sure, for charge in r²SCAN's own bands)"], "bonding": "shortest distance across 2.70 Å (Ni–Ca, the film's atom first); contacts within 1.17 times their covalent radii and 0.7 Å of both atoms' shortest: Ni–Ca 4.7 per nm² at 2.70–3.50 Å, Si–Ca 7.9 per nm² at 3.22–3.28 Å", "structure": {"cell_A": [[6.699, 0.0, 0.0], [0.0, 9.496, 0.0], [0.0, 0.0, 50.4]], "symbols": "Ca Ca As Ca N N Ca As Ca Ca Ca Ca As Ca N N Ca As Ca Ca Ca Ca As Ca N N Ca As Ca Ca Ca Ca As Ca N N Ca As Ca Ca Ca Ca As Ca N N Ca As Ca Ca Ca Ca As Ca N N Ca As Ca Ca Ca Ca As Ca N N Ca As Ca Ca Ni Si Si Ni Si Si Ni Si Si Ni Si Si Ni Si Si Ni Si Si Ni Si Si Ni Si Si Ni Si Si Ni Si Si Ni Si Si Ni Si Si Ni Si Si Ni Si Si Ni Si Si Ni Si Si Ni Si Si Ni Si Si Ni Si Si Ni Si Si Ni Si Si", "substrate_atoms": 70, "positions_from_the_learned_potential_A": [[1.33, 4.79, 7.2], [1.33, 9.46, 7.19], [0.2, 2.38, 8.49], [3.67, 7.12, 8.31], [3.22, 4.78, 8.35], [3.22, 9.46, 8.35], [3.41, 2.37, 8.39], [0.13, 7.13, 8.56], [5.29, 4.64, 9.7], [5.29, 0.1, 9.7], [1.94, 4.88, 10.31], [1.94, 9.36, 10.31], [3.4, 2.38, 11.61], [6.47, 7.12, 11.68], [6.69, 4.75, 11.69], [6.69, 9.49, 11.69], [0.19, 2.37, 11.68], [3.36, 7.12, 11.8], [4.82, 4.58, 13.14], [4.82, 0.17, 13.14], [1.48, 4.92, 13.53], [1.48, 9.33, 13.53], [6.69, 2.37, 14.92], [3.58, 7.12, 14.98], [3.35, 4.75, 15.01], [3.35, 0.0, 15.01], [3.12, 2.37, 15.04], [0.01, 7.12, 15.09], [5.22, 4.58, 16.48], [5.22, 0.17, 16.48], [1.87, 4.92, 16.88], [1.87, 9.33, 16.88], [3.36, 2.37, 18.27], [6.47, 7.12, 18.32], [0.0, 4.75, 18.35], [0.0, 0.0, 18.35], [0.23, 2.37, 18.38], [3.34, 7.12, 18.44], [4.82, 4.58, 19.83], [4.82, 0.17, 19.83], [1.48, 4.92, 20.22], [1.48, 9.33, 20.22], [6.69, 2.37, 21.61], [3.58, 7.12, 21.67], [3.35, 4.75, 21.7], [3.35, 0.0, 21.7], [3.12, 2.37, 21.73], [0.01, 7.12, 21.78], [5.22, 4.58, 23.17], [5.22, 0.17, 23.17], [1.87, 4.92, 23.57], [1.87, 9.33, 23.57], [3.4, 2.36, 24.8], [6.51, 7.13, 25.06], [0.01, 4.75, 25.0], [0.03, 0.01, 25.0], [0.22, 2.38, 25.04], [3.38, 7.12, 24.94], [4.73, 4.61, 26.45], [4.8, 0.12, 26.54], [1.47, 4.88, 27.01], [1.49, 9.42, 27.01], [6.62, 2.37, 28.01], [3.11, 7.16, 28.96], [3.43, 4.74, 28.39], [3.45, 0.04, 28.45], [2.88, 2.39, 28.91], [6.55, 7.18, 28.14], [5.48, 4.71, 29.44], [5.43, 0.14, 29.69], [3.17, 1.79, 43.09], [5.46, 2.54, 43.21], [0.89, 1.03, 43.21], [6.52, 1.78, 41.18], [6.49, 8.92, 41.34], [4.31, 0.97, 41.34], [3.17, 1.78, 39.42], [5.37, 2.6, 39.41], [0.97, 0.96, 39.41], [6.52, 1.78, 37.56], [6.5, 8.91, 37.56], [4.3, 0.98, 37.56], [3.17, 1.78, 35.7], [5.38, 2.59, 35.69], [0.97, 0.96, 35.69], [6.53, 1.77, 33.89], [6.49, 8.92, 33.77], [4.31, 0.98, 33.79], [3.18, 1.8, 32.0], [5.4, 2.58, 31.95], [0.95, 1.01, 31.91], [5.41, 4.95, 43.09], [0.99, 5.71, 43.21], [3.12, 4.2, 43.21], [2.05, 4.94, 41.18], [2.03, 2.59, 41.34], [6.54, 4.13, 41.34], [5.4, 4.95, 39.42], [0.91, 5.76, 39.41], [3.2, 4.13, 39.41], [2.05, 4.95, 37.56], [2.04, 2.58, 37.56], [6.53, 4.14, 37.56], [5.4, 4.95, 35.71], [0.91, 5.76, 35.69], [3.2, 4.13, 35.7], [2.06, 4.94, 33.9], [2.05, 2.58, 33.78], [6.57, 4.13, 33.84], [5.39, 4.95, 32.14], [0.95, 5.72, 31.91], [3.14, 4.19, 31.87], [0.94, 8.12, 43.09], [3.23, 8.87, 43.21], [5.35, 7.36, 43.21], [4.28, 8.11, 41.18], [4.26, 5.76, 41.34], [2.08, 7.3, 41.34], [0.94, 8.11, 39.42], [3.14, 8.93, 39.41], [5.43, 7.3, 39.41], [4.29, 8.11, 37.56], [4.27, 5.75, 37.56], [2.07, 7.31, 37.56], [0.93, 8.11, 35.68], [3.14, 8.93, 35.69], [5.42, 7.3, 35.69], [4.26, 8.12, 33.89], [4.24, 5.78, 33.84], [2.05, 7.31, 33.76], [0.92, 8.11, 31.97], [3.16, 8.9, 31.87], [5.36, 7.29, 31.9]], "relaxed_positions_A": [[1.33, 4.79, 7.2], [1.33, 9.46, 7.19], [0.2, 2.38, 8.49], [3.67, 7.12, 8.31], [3.22, 4.78, 8.35], [3.22, 9.46, 8.35], [3.41, 2.37, 8.39], [0.13, 7.13, 8.56], [5.29, 4.64, 9.7], [5.29, 0.1, 9.7], [1.94, 4.88, 10.31], [1.94, 9.36, 10.31], [3.4, 2.38, 11.61], [6.47, 7.12, 11.68], [6.69, 4.75, 11.69], [6.69, 9.49, 11.69], [0.19, 2.37, 11.68], [3.36, 7.12, 11.8], [4.82, 4.58, 13.14], [4.82, 0.17, 13.14], [1.48, 4.92, 13.53], [1.48, 9.33, 13.53], [6.69, 2.37, 14.92], [3.58, 7.12, 14.98], [3.35, 4.75, 15.01], [3.35, 0.0, 15.01], [3.12, 2.37, 15.04], [0.01, 7.12, 15.09], [5.22, 4.58, 16.48], [5.22, 0.17, 16.48], [1.87, 4.92, 16.88], [1.87, 9.33, 16.88], [3.36, 2.37, 18.27], [6.47, 7.12, 18.32], [0.0, 4.75, 18.35], [0.0, 0.0, 18.35], [0.23, 2.37, 18.38], [3.34, 7.12, 18.44], [4.82, 4.58, 19.83], [4.82, 0.17, 19.83], [1.48, 4.92, 20.22], [1.48, 9.33, 20.22], [6.69, 2.37, 21.61], [3.58, 7.12, 21.67], [3.35, 4.75, 21.7], [3.35, 0.0, 21.7], [3.12, 2.37, 21.73], [0.01, 7.12, 21.78], [5.22, 4.58, 23.17], [5.22, 0.17, 23.17], [1.87, 4.92, 23.57], [1.87, 9.33, 23.57], [3.38, 2.37, 24.82], [6.51, 7.14, 25.07], [0.01, 4.76, 25.02], [0.02, 0.01, 25.02], [0.22, 2.38, 25.04], [3.37, 7.12, 25.03], [4.74, 4.59, 26.45], [4.81, 0.16, 26.54], [1.48, 4.87, 27.0], [1.5, 9.45, 27.01], [6.61, 2.39, 28.03], [3.17, 7.16, 28.88], [3.45, 4.74, 28.38], [3.46, 0.06, 28.43], [2.9, 2.42, 28.92], [6.6, 7.21, 28.23], [5.5, 4.72, 29.48], [5.42, 0.15, 29.71], [3.17, 1.77, 43.11], [5.45, 2.52, 43.22], [0.88, 1.02, 43.23], [6.51, 1.76, 41.2], [6.48, 8.91, 41.36], [4.3, 0.95, 41.36], [3.16, 1.76, 39.44], [5.36, 2.58, 39.43], [0.96, 0.95, 39.43], [6.51, 1.76, 37.58], [6.49, 8.9, 37.58], [4.29, 0.96, 37.58], [3.17, 1.77, 35.71], [5.39, 2.56, 35.7], [0.95, 0.95, 35.7], [6.53, 1.74, 33.89], [6.48, 8.88, 33.75], [4.3, 0.97, 33.79], [3.17, 1.75, 32.02], [5.4, 2.54, 31.93], [0.95, 0.99, 31.88], [5.4, 4.94, 43.11], [0.99, 5.69, 43.22], [3.11, 4.18, 43.23], [2.04, 4.93, 41.2], [2.02, 2.58, 41.36], [6.54, 4.12, 41.36], [5.39, 4.93, 39.44], [0.9, 5.74, 39.43], [3.19, 4.11, 39.43], [2.04, 4.93, 37.58], [2.03, 2.57, 37.58], [6.53, 4.12, 37.58], [5.39, 4.93, 35.73], [0.91, 5.74, 35.71], [3.18, 4.12, 35.71], [2.05, 4.92, 33.9], [2.04, 2.55, 33.78], [6.56, 4.11, 33.85], [5.38, 4.91, 32.17], [0.93, 5.66, 31.9], [3.13, 4.16, 31.87], [0.93, 8.1, 43.11], [3.22, 8.85, 43.22], [5.34, 7.35, 43.23], [4.28, 8.09, 41.2], [4.25, 5.74, 41.36], [2.07, 7.28, 41.36], [0.93, 8.09, 39.44], [3.13, 8.91, 39.43], [5.43, 7.28, 39.43], [4.28, 8.09, 37.58], [4.26, 5.73, 37.58], [2.06, 7.29, 37.58], [0.92, 8.09, 35.69], [3.14, 8.91, 35.7], [5.4, 7.29, 35.69], [4.25, 8.1, 33.89], [4.23, 5.76, 33.85], [2.03, 7.29, 33.74], [0.9, 8.07, 31.96], [3.14, 8.86, 31.86], [5.33, 7.27, 31.9]], "largest_force_eV_per_A": 0.018}, "notes_on_the_results": {"warnings": ["The Fermi level has reached r²SCAN's own valence band, whose carriers hold it back, so the barriers are less sure. The edges are read just behind the relaxed atoms.", "A negative barrier's size isn't reliable, since the edges were corrected after the charge had settled, and the k-mesh misses the band's extremum. It means that there is little or no barrier, and that the other is about the gap."]}, "run_times": ["structure search with the learned potential PET-MAD and D3 (133 atoms): 235 s on 16 vCPUs (AMD EPYC).", "r²SCAN+rVV10 potentials and edges of a bulk crystal in our DFT code (20 atoms): 7 s on 16 vCPUs (AMD EPYC).", "HSE06 band edges of a bulk crystal in our DFT code (20 atoms): 8 s on 60 vCPUs (AMD EPYC).", "r²SCAN+rVV10 relaxation of a slab in our DFT code, 5 runs (63 to 133 atoms): 98 to 698 s each on 16 vCPUs (AMD EPYC, Intel Xeon).", "r²SCAN+rVV10 single point of a slab in our DFT code, 5 runs (63 to 133 atoms): 61 to 593 s each on 16 vCPUs (AMD EPYC, Intel Xeon)."]}